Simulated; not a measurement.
{"title": "Ordered monolayers of R–OH (R = butyl) on bare RuO₂(110)", "method": "Plane-wave PAW DFT in VASP 6.6.1, at 0 K with no vibrations. rev-vdW-DF2 relaxed the structures, and r²SCAN+rVV10, optB88-vdW and BEEF-vdW are single points on those. The three vdW-DFs use VASP's recommended PAW datasets at 500 eV, and r²SCAN+rVV10 harder ones at 600 eV. The single points have real-space projectors, a dipole correction and on a metal a finer mesh of k-points than the relaxations. Smearing is Gaussian, of 0.15 eV on a metal and otherwise 0.03, and energies are extrapolated to none. At each density, rigid molecules with extended chains were packed from random starts, the learned potential PET-MAD-S with D3 relaxed and varied the best of those, and DFT relaxed the lowest few. The free molecule is the lowest of up to four conformers, with its chain extended. A second search on the potential began from the lowest arrangements of the heads and their protons that it had found with ethyl tails.", "known_errors": "This kind of calculation missed our marks against measured monolayers, each of which was compared at its measured density, or else at the one with the lowest energy per molecule. For 33 layers the change of work function was off by 0.5 to 0.6 eV (69 to 87%, by the functional), mostly too negative, which is about as poor as guessing one value. Only 8 of those were measured from a clean face, and there rev-vdW-DF2 was off by 0.4 eV (56%). The tilts of 22 were off by 23° (109%), mostly too large. The thicknesses of 13 were off by 18%, and the densities of 18 by 19%, both mostly too small. The energies are unchecked. A second, harder search of 55 random layers found a packing over 0.1 eV lower for 3 of them, by up to 0.3 eV (16%). It moved their changes of work function, which depend strongly on the packing, by about 0.14 eV (12%) on average, and by up to 1.6 eV. Finer k-points moved 16 layers' energies by at most 0.02 eV (0.3% on average). The layer is a perfect crystal with at most three molecules in its cell, on a flat face. So small a cell can space the heads unevenly, which overstates a layer's crowding. A real layer has disordered chains, domains and pinholes, and may rebuild the face, as thiolates do on Cu, Ag and Au by binding adatoms. The search started from the stated form of the head, with acidic protons free to move, so another form may be lower. No barrier to forming the layer, or to its falling apart, was calculated. The energies leave out the entropy that a gas loses on binding, and any solvent, so they don't by themselves say which density forms. ", "face": {"name": "bare RuO₂(110)", "made": "The slab was cut from the bulk crystal, with 3 trilayers. The lowest is held at the bulk's places. It keeps the lattice constants of r²SCAN+rVV10, and was relaxed again in each layer's own cell.", "caveat": "This slab's lowest state is magnetic in r²SCAN+rVV10, and more weakly so in RPBE, which wasn't checked against a measurement. The values here are with no spin."}, "molecule": {"formula": "C₄H₁₀O", "smiles": "OCCCC", "R": "butyl"}, "equation": "R–OH → RO* + H*", "notation": "* marks what is on the face, and a negative energy is downhill from the clean face and the gas. The H* is on one of the face's anions. A tilt is from the face's normal, and the thickness runs from the clean face's highest atom to each molecule's highest, both other than H, and is averaged over the cell's molecules. The change of work function is that of the vacuum level over the face, against that under the slab.", "layers": [{"molecules_per_nm²": 5.1, "area_per_molecule_Å²": 19.6, "molecules_in_the_cell": 2, "k_points": "7×7", "energy_of_the_equation_per_molecule_eV": {"rev-vdW-DF2": -1.75, "r²SCAN+rVV10": -1.89, "optB88-vdW": -1.94, "BEEF-vdW": -1.23}, "energy_per_area_in_rev-vdW-DF2_eV_per_nm²": -8.9, "change_of_work_function_eV": {"rev-vdW-DF2": -1.4, "r²SCAN+rVV10": -1.29, "optB88-vdW": -1.38, "BEEF-vdW": -1.29}, "work_function_of_the_clean_slab_eV": {"rev-vdW-DF2": 5.68, "r²SCAN+rVV10": 5.61, "optB88-vdW": 5.75, "BEEF-vdW": 5.78}, "tilt_of_each_tail_degrees": [11, 35], "thickness_Å": 5.3, "gauche_bonds_within_the_cell's_tails": 0, "each_molecule's_bonds_to_the_face_Å": ["O–Ru 2.09", "O–Ru 2.09"], "packings_relaxed_with_the_potential": 433, "DFT's_other_packings_above_it_eV_per_molecule": [0.22], "doubts": ["Some of these results are doubtful; see the notes after them."], "notes_on_the_results": {"doubts": ["Protons moved as it relaxed. In each cell the molecules have given 1 to the face, where by the equation they give 2. The values are of the relaxed structure.", "A run with spin in rev-vdW-DF2, on the relaxations' k-points, kept 1.2 μB a cell, which the values leave out."]}}, {"molecules_per_nm²": 3.4, "area_per_molecule_Å²": 29.4, "molecules_in_the_cell": 2, "k_points": "5×6", "energy_of_the_equation_per_molecule_eV": {"rev-vdW-DF2": -1.92, "r²SCAN+rVV10": -2.07, "optB88-vdW": -2.13, "BEEF-vdW": -1.45}, "energy_per_area_in_rev-vdW-DF2_eV_per_nm²": -6.5, "change_of_work_function_eV": {"rev-vdW-DF2": -0.62, "r²SCAN+rVV10": -0.52, "optB88-vdW": -0.6, "BEEF-vdW": -0.52}, "work_function_of_the_clean_slab_eV": {"rev-vdW-DF2": 5.68, "r²SCAN+rVV10": 5.62, "optB88-vdW": 5.76, "BEEF-vdW": 5.79}, "tilt_of_each_tail_degrees": [62, 55], "thickness_Å": 3.7, "gauche_bonds_within_the_cell's_tails": 0, "each_molecule's_bonds_to_the_face_Å": ["O–Ru 1.98", "O–Ru 1.96"], "packings_relaxed_with_the_potential": 388, "DFT's_other_packings_above_it_eV_per_molecule": [0.0, 0.01], "doubts": ["Some of these results are doubtful; see the notes after them."], "notes_on_the_results": {"doubts": ["A run with spin in rev-vdW-DF2, on the relaxations' k-points, kept 1.0 μB a cell, which the values leave out."]}}, {"molecules_per_nm²": 2.55, "area_per_molecule_Å²": 39.2, "molecules_in_the_cell": 1, "k_points": "7×7", "energy_of_the_equation_per_molecule_eV": {"rev-vdW-DF2": -2.21, "r²SCAN+rVV10": -2.38, "optB88-vdW": -2.4, "BEEF-vdW": -1.62}, "energy_per_area_in_rev-vdW-DF2_eV_per_nm²": -5.6, "change_of_work_function_eV": {"rev-vdW-DF2": -0.97, "r²SCAN+rVV10": -0.88, "optB88-vdW": -0.94, "BEEF-vdW": -0.86}, "work_function_of_the_clean_slab_eV": {"rev-vdW-DF2": 5.68, "r²SCAN+rVV10": 5.61, "optB88-vdW": 5.75, "BEEF-vdW": 5.78}, "tilt_of_each_tail_degrees": [60], "thickness_Å": 2.9, "gauche_bonds_within_the_cell's_tails": 1, "each_molecule's_bonds_to_the_face_Å": ["O–Ru 1.98"], "packings_relaxed_with_the_potential": 178, "DFT's_other_packings_above_it_eV_per_molecule": [0.08, 0.08, 0.24], "doubts": ["Some of these results are doubtful; see the notes after them."], "notes_on_the_results": {"doubts": ["A run with spin in rev-vdW-DF2, on the relaxations' k-points, kept 1.2 μB a cell, which the values leave out."]}}], "between_the_densities": {"molecules_per_nm²_with_the_lowest_energy_per_molecule": {"rev-vdW-DF2": 2.55, "r²SCAN+rVV10": 2.55, "optB88-vdW": 2.55, "BEEF-vdW": 2.55}, "one_density_is_within_0.05_eV_of_the_lowest_in_every_method": true, "energy_of_each_added_molecule_eV": {"from 2.55 to 3.40 per nm²": {"rev-vdW-DF2": -1.1, "r²SCAN+rVV10": -1.1, "optB88-vdW": -1.3, "BEEF-vdW": -0.9}, "from 3.40 to 5.10 per nm²": {"rev-vdW-DF2": -1.4, "r²SCAN+rVV10": -1.5, "optB88-vdW": -1.6, "BEEF-vdW": -0.8}}, "note": "An added molecule's energy is a small difference between two layers, which magnifies their errors several times."}, "structure_of_one_layer": {"molecules_per_nm²": 5.1, "cell_Å": [[5.139, -3.485, 0.0], [3.544, 5.227, 0.0], [0.0, 0.0, 36.0]], "atoms_Å": ["O 2.57 -1.74 1.00 held", "Ru 4.34 0.87 2.23 held", "Ru 3.85 -2.61 2.23 held", "O 6.32 1.02 2.23 held", "O 4.94 -1.02 2.23 held", "O 2.57 -1.74 3.46 held", "O 4.32 0.85 4.14", "Ru 2.56 -1.76 5.40", "Ru 3.05 1.72 5.38", "O 4.53 -1.62 5.41", "O 4.13 3.32 5.37", "O 4.35 0.86 6.61", "O 5.05 -3.59 7.35", "Ru 4.28 0.80 8.55", "Ru 1.24 -0.94 8.58", "O 3.72 2.67 8.63", "O 2.32 0.64 8.44", "O 5.10 -3.56 9.67", "O 0.00 -0.00 1.00 held", "Ru 1.77 2.61 2.23 held", "Ru 1.28 -0.87 2.23 held", "O 3.75 2.76 2.23 held", "O 2.37 0.73 2.23 held", "O 0.00 -0.00 3.46 held", "O 6.90 -0.90 4.15", "Ru 5.12 -3.51 5.40", "Ru 5.62 -0.02 5.37", "O 1.96 0.12 5.42", "O 6.70 1.58 5.36", "O 6.90 -0.86 6.63", "O 2.52 -1.84 7.33", "Ru 6.87 -0.96 8.55", "Ru 3.80 -2.68 8.61", "O 6.24 0.92 8.71", "O 4.90 -1.07 8.56", "O 2.60 -1.68 9.97", "O 3.92 0.71 10.61", "C 4.80 1.41 11.51", "C 4.46 1.13 12.97", "C 5.58 1.61 13.90", "C 5.26 1.39 15.38", "H 4.72 2.49 11.32", "H 5.84 1.12 11.30", "H 3.52 1.65 13.25", "H 4.27 0.05 13.13", "H 6.51 1.08 13.63", "H 5.77 2.68 13.70", "H 4.34 1.91 15.67", "H 6.07 1.75 16.03", "H 5.12 0.32 15.59", "O 1.88 2.11 10.60", "C 0.98 2.04 11.72", "C 0.97 0.69 12.46", "C 0.49 0.89 13.90", "C 0.56 -0.38 14.73", "H -0.02 2.29 11.36", "H 1.30 2.82 12.43", "H 0.33 -0.02 11.92", "H 1.99 0.26 12.47", "H 1.11 1.68 14.38", "H -0.54 1.28 13.89", "H 0.01 -1.21 14.25", "H 0.13 -0.23 15.74", "H 1.60 -0.71 14.86", "H 3.09 -0.93 10.40", "H 2.73 1.45 10.69"]}, "run_times": ["rev-vdW-DF2 relaxation of a molecule in VASP, with the learned potential PET-MAD-S choosing the steps, 2 runs (15 atoms): 256 to 331 s each on 32 vCPUs (AMD EPYC).", "single points of a molecule in VASP, in rev-vdW-DF2, optB88-vdW, BEEF-vdW (15 atoms): 272 s on 32 vCPUs (AMD EPYC).", "single points of a molecule in VASP, in r²SCAN+rVV10 (15 atoms): 201 s on 32 vCPUs (AMD EPYC).", "search over packings with the learned potential PET-MAD-S and D3, 12 runs (54 to 84 atoms): 274 to 629 s each on 32 vCPUs (AMD EPYC, Intel Xeon).", "rev-vdW-DF2 relaxation in VASP, with the learned potential PET-MAD-S choosing the steps, 13 runs (51 to 84 atoms): 978 to 3,687 s each on 32 vCPUs (AMD EPYC, Intel Xeon).", "rev-vdW-DF2 relaxation in VASP, with the learned potential PET-MAD-S choosing the steps, 4 runs (36 atoms): 1,250 to 1,942 s each on 16 vCPUs (AMD EPYC, Intel Xeon).", "single points in VASP, in rev-vdW-DF2, optB88-vdW, BEEF-vdW, 7 runs (51 to 84 atoms): 2,111 to 4,055 s each on 32 vCPUs (AMD EPYC, Intel Xeon).", "single points in VASP, in r²SCAN+rVV10, 5 runs (36 to 84 atoms): 2,671 to 7,094 s each on 32 vCPUs (AMD EPYC, Intel Xeon).", "single points in VASP, in rev-vdW-DF2, with spin, 3 runs (51 to 84 atoms): 951 to 3,938 s each on 32 vCPUs (AMD EPYC, Intel Xeon).", "single points in VASP, in rev-vdW-DF2, optB88-vdW, BEEF-vdW, 2 runs (36 atoms): 2,293 to 3,758 s each on 16 vCPUs (AMD EPYC).", "search over packings with the learned potential PET-MAD-S and D3, 6 runs (45 to 51 atoms): 125 to 250 s each on 16 vCPUs (AMD EPYC, Intel Xeon)."]}